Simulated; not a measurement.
{"material": "Pm-3m PrHg(100) on P-43m Cu₃TaTe₄(100)", "family": "metals on semiconductors and insulators", "design": {"substrate": "Cu3TaTe4", "film": "PrHg", "fit": 1}, "method": "One abrupt interface between two stoichiometric slabs in vacuum, at 0 K, with the film strained to the substrate. Indices are on the axes of each space group's standard setting. Each crystal was relaxed beforehand in r²SCAN+rVV10 in VASP. The learned potential PET-MAD ranked its faces and endings, and with D3 chose the arrangement, and but for magnetic metals and some other magnets set the film's thinning and inner displacements and each slab's far face, which DFT holds as they are. r²SCAN+rVV10 in our DFT code (PAW, 480 eV, dipole correction) relaxed up to 6 Å on each side of the interface, and the same atoms of each slab alone, for up to three pairs of endings. The values are those of the pair with the highest work of separation less the cost of its two cuts, which is the potential's less what the bare slabs gain in DFT. Band edges are those of the unstrained bulk crystals in HSE06, plus any spin–orbit shift from r²SCAN in VASP, lined up by the atoms' potentials in each slab's middle, and followed to the interface along any field there.", "check_against_measurements": {"summary": "The barriers were compared with published measurements on 249 pairs, whatever face was measured and with a pair's two barriers related by its measured gap, and were 0.45 eV off for electrons and 0.53 for holes (root mean square), with the largest misses on wide gaps. Their differences between two substrates under one metal beat predicting none, though for electrons only narrowly without the gaps of over 5 eV, but those between two metals on one substrate didn't: they were 0.44 eV off against 0.38, though 70% of those measured at 0.2 eV or more had the right sign. The works were compared with those of 62 pairs, mostly from liquid drops on ceramics or glass and then raised by 28% (the median by which the solid metals' calculated surface energies exceed their liquids' measured surface tensions), and were 0.76 J/m² too high on average, most of all on nitrides, SiC and diamond, and their differences were worse than predicting none (1.04 against 0.54 J/m²). The dipole is unchecked. Where two metals' barriers were calculated to differ by 0.65 eV or more, the measured difference was typically a third of that, so a ranking of metals is the calculation's, and may not hold in real contacts. The 25 electron barriers that were calculated at 0.6 eV or less, with 1.5 eV or more for holes, were 0.5 eV too low on average. About a fifth of the library was added after this comparison: most of its magnets, ordered alloys and semimetals, every crystal of over 24 atoms, and those with Pr, Nd or a noble gas. Eleven electron barriers with those metals, seven of them Cr's, were then 0.77 eV off, or 0.43 without Cr on BN, which was 2.2 eV too low. Three more were stopped unfinished.", "properties": {"electron barrier": {"bar": "missed, with an error in a change of substrate of 0.63 eV, against a bar of 0.40 and 1.31 for predicting no change", "least_change_taken_as_resolved": "0.65 eV"}, "hole barrier": {"bar": "missed, with an error in a change of substrate of 0.80 eV, against a bar of 0.40 and 1.71 for predicting no change", "least_change_taken_as_resolved": "0.8 eV"}}, "failed": {"a barrier's change between two metals on one substrate": "an error of 0.44 eV, against a bar of 0.40 and 0.38 for predicting no change", "work of separation": "an error in a change of 1.04 J/m², against a bar of 0.45 and 0.54 for predicting no change"}}, "known_limit": "Against measurements of liquid metals on crystals with a gap, this method's works of separation did worse than predicting no change. They are those of ideal, clean faces, and can be many times the measured ones, above all on diamond, SiC and nitrides.", "warnings": ["The 4f electrons of Pr are held in the core, as for a trivalent atom, by pslibrary's PAW files with an added f projector that was set by agreement with VASP.", "Nothing tests how far the two crystals would react in time, or whether this interface could be grown. Other faces, endings or oxygen contents can give very different values."], "caution": "Some of these results are doubtful; see the notes after them.", "substrate": {"formula": "Cu3TaTe4", "space_group": "P-43m", "lattice_lengths_A": [5.907, 5.907, 5.907], "face": "(100)", "cells_in_the_ending": 2, "outer_planes_before_relaxing": "Cu, Te₄ at 1.4 Å, Cu₄Ta₂ at 3.0 Å", "on_the_relaxed_bare_face": "each element's outermost atom lies at a depth of 0.0 Å for Cu, 0.9 Å for Te and 2.5 Å for Ta", "hse06_gap_eV": 1.63, "r2scan_rvv10_gap_without_spin_orbit_coupling_eV": 1.26, "spin_orbit_coupling_included": true, "bare_ionisation_energy_eV": 5.09, "bare_electron_affinity_eV": 3.46}, "film": {"formula": "PrHg", "space_group": "Pm-3m", "lattice_lengths_A": [3.825, 3.825, 3.825], "face": "(100)", "cells_in_the_ending": 1, "outer_planes_before_relaxing": "Pr, Hg at 1.9 Å", "on_the_relaxed_bare_face": "each element's outermost atom lies at a depth of 0.0 Å for Pr and 1.8 Å for Hg", "note": "The lattice lengths are the unstrained crystal's, and the bare levels the strained film's.", "bare_work_function_eV": 3.24}, "fit": "10 cells of PrHg(100) on 4 of Cu₃TaTe₄(100), with [03-1] along [001], in 139.6 Å² and 208 atoms; the film is strained by −2.3% and −2.3% in the plane and +4.1% along its normal", "values": {"electron_barrier_eV": 0.56, "hole_barrier_eV": 1.07, "work_of_separation_J_per_m2": 1.67, "shortest_distance_across_A": 2.86, "interface_dipole_eV": -0.78}, "standard_errors": {}, "definitions": {"electron_barrier_eV": "The substrate's conduction edge less the Fermi level.", "hole_barrier_eV": "The Fermi level less the substrate's valence edge.", "work_of_separation_J_per_m2": "The energy to part the interface into two relaxed slabs, with the film still strained.", "shortest_distance_across_A": "The shortest distance between an atom of the substrate and one of the film.", "interface_dipole_eV": "How far joining raises the film's levels against the substrate's, from where a common vacuum level puts them."}, "search": ["the learned potential PET-MAD, with D3's dispersion, relaxed 32 placings of 2 pairs of endings, and has a work of separation of 1.92 J/m² for this one", "Cu₃TaTe₄(100) is made neutral by a partly filled outer plane, and ends, before relaxing and in 2 cells of its face, in Cu, Te₄ at 1.4 Å, Cu₄Ta₂ at 3.0 Å", "PrHg ends, before relaxing and in one cell of its face, in Pr, Hg at 1.9 Å", "the potential has no spin, and was given La in place of Pr"], "other_endings": ["in the same DFT with PrHg ending in Hg, Pr at 1.9 Å, which ranks 0.89 J/m² behind: electron barrier 0.58 eV, hole barrier 1.06 eV, dipole +0.06 eV and work of separation 0.82 J/m², with a bare work function of 4.09 eV for PrHg and Hg–Cu nearest across (its joined cell's furthest atom, of Hg, moved 0.67 Å; less sure, for a rearranged bare slab)"], "bonding": "shortest distance across 2.86 Å (Hg–Cu, the film's atom first); contacts within 1.17 times their covalent radii and 0.7 Å of both atoms' shortest: Hg–Cu 1.4 per nm² at 2.86–3.07 Å, Pr–Cu 10.7 per nm² at 2.87–3.77 Å, Pr–Te 21.5 per nm² at 3.08–3.76 Å, Pr–Ta 3.6 per nm² at 3.35–3.74 Å", "structure": {"cell_A": [[0.0, 11.815, 0.0], [-11.815, 0.0, 0.0], [0.0, 0.0, 51.2]], "symbols": "Cu Te Te Te Te Cu Cu Ta Cu Cu Ta Te Te Te Te Cu Cu Te Te Te Te Cu Cu Ta Cu Cu Ta Te Te Te Te Cu Cu Te Te Te Te Cu Cu Ta Cu Cu Ta Te Te Te Te Cu Cu Te Te Te Te Cu Cu Ta Cu Cu Ta Te Te Te Te Cu Cu Te Te Te Te Cu Cu Ta Cu Cu Ta Te Te Te Te Cu Cu Te Te Te Te Cu Cu Ta Cu Cu Ta Te Te Te Te Cu Cu Te Te Te Te Cu Cu Ta Cu Cu Ta Te Te Te Te Cu Cu Te Te Te Te Cu Cu Ta Cu Cu Ta Te Te Te Te Cu Hg Pr Hg Pr Hg Pr Hg Pr Hg Pr Hg Pr Hg Pr Hg Pr Hg Pr Hg Pr Hg Pr Hg Pr Hg Pr Hg Pr Hg Pr Hg Pr Hg Pr Hg Pr Hg Pr Hg Pr Hg Pr Hg Pr Hg Pr Hg Pr Hg Pr Hg Pr Hg Pr Hg Pr Hg Pr Hg Pr Hg Pr Hg Pr Hg Pr Hg Pr Hg Pr Hg Pr Hg Pr Hg Pr Hg Pr Hg Pr", "substrate_atoms": 128, "positions_from_the_learned_potential_A": [[-2.96, 2.95, 6.52], [-1.37, 4.52, 7.6], [-4.54, 1.39, 7.6], [-7.37, 4.46, 7.55], [-10.35, 1.45, 7.55], [-11.8, 2.9, 9.11], [-2.96, 11.81, 9.11], [-2.96, 2.95, 9.15], [-5.93, 3.0, 9.11], [-8.87, 11.81, 9.1], [-8.86, 2.95, 9.09], [-4.49, 4.49, 10.66], [-1.43, 1.41, 10.65], [-10.4, 4.48, 10.64], [-7.33, 1.42, 10.64], [-2.95, 2.95, 12.06], [-8.86, 2.95, 12.06], [-1.42, 4.48, 13.49], [-4.48, 1.42, 13.49], [-7.33, 4.48, 13.49], [-10.39, 1.42, 13.49], [0.0, 2.95, 15.02], [-2.95, 0.0, 15.02], [-2.95, 2.95, 15.02], [-5.91, 2.95, 15.02], [-8.86, 0.0, 15.02], [-8.86, 2.95, 15.02], [-4.48, 4.48, 16.55], [-1.42, 1.42, 16.55], [-10.39, 4.48, 16.55], [-7.33, 1.42, 16.55], [-2.95, 2.95, 17.97], [-8.86, 2.95, 17.97], [-1.42, 4.48, 19.39], [-4.48, 1.42, 19.39], [-7.33, 4.48, 19.39], [-10.39, 1.42, 19.39], [0.0, 2.95, 20.92], [-2.95, 0.0, 20.92], [-2.95, 2.95, 20.92], [-5.91, 2.95, 20.92], [-8.86, 0.0, 20.92], [-8.86, 2.95, 20.92], [-4.48, 4.48, 22.45], [-1.42, 1.42, 22.45], [-10.39, 4.48, 22.45], [-7.33, 1.42, 22.45], [-2.95, 2.95, 23.88], [-8.86, 2.95, 23.88], [-1.39, 4.51, 25.25], [-4.44, 1.41, 25.29], [-7.28, 4.37, 25.31], [-10.41, 1.44, 25.34], [-11.78, 3.03, 26.82], [-2.88, 0.05, 26.84], [-2.9, 2.96, 26.82], [-5.85, 2.91, 26.85], [-8.86, 11.8, 26.79], [-8.88, 2.92, 26.95], [-4.48, 4.52, 28.44], [-1.32, 1.47, 28.55], [-10.45, 4.87, 28.21], [-7.18, 1.28, 28.38], [-10.66, 2.66, 29.47], [-2.96, 8.86, 6.52], [-1.37, 10.42, 7.6], [-4.54, 7.3, 7.6], [-7.37, 10.37, 7.55], [-10.35, 7.36, 7.55], [-11.8, 8.81, 9.11], [-2.96, 5.91, 9.11], [-2.96, 8.86, 9.15], [-5.93, 8.91, 9.11], [-8.87, 5.91, 9.1], [-8.86, 8.86, 9.09], [-4.49, 10.4, 10.66], [-1.43, 7.32, 10.65], [-10.4, 10.39, 10.64], [-7.33, 7.33, 10.64], [-2.95, 8.86, 12.06], [-8.86, 8.86, 12.06], [-1.42, 10.39, 13.49], [-4.48, 7.33, 13.49], [-7.33, 10.39, 13.49], [-10.39, 7.33, 13.49], [0.0, 8.86, 15.02], [-2.95, 5.91, 15.02], [-2.95, 8.86, 15.02], [-5.91, 8.86, 15.02], [-8.86, 5.91, 15.02], [-8.86, 8.86, 15.02], [-4.48, 10.39, 16.55], [-1.42, 7.33, 16.55], [-10.39, 10.39, 16.55], [-7.33, 7.33, 16.55], [-2.95, 8.86, 17.97], [-8.86, 8.86, 17.97], [-1.42, 10.39, 19.39], [-4.48, 7.33, 19.39], [-7.33, 10.39, 19.39], [-10.39, 7.33, 19.39], [0.0, 8.86, 20.92], [-2.95, 5.91, 20.92], [-2.95, 8.86, 20.92], [-5.91, 8.86, 20.92], [-8.86, 5.91, 20.92], [-8.86, 8.86, 20.92], [-4.48, 10.39, 22.45], [-1.42, 7.33, 22.45], [-10.39, 10.39, 22.45], [-7.33, 7.33, 22.45], [-2.95, 8.86, 23.88], [-8.86, 8.86, 23.88], [-1.43, 10.45, 25.22], [-4.51, 7.27, 25.24], [-7.32, 10.39, 25.28], [-10.38, 7.29, 25.17], [-0.05, 8.78, 26.61], [-2.94, 5.9, 26.75], [-2.97, 8.87, 26.72], [-5.94, 8.79, 26.74], [-8.75, 5.94, 26.61], [-8.88, 8.84, 26.77], [-4.53, 10.42, 28.3], [-1.41, 7.4, 28.4], [-10.6, 10.39, 28.18], [-7.37, 7.22, 28.42], [-8.19, 9.51, 29.54], [-3.44, 0.2, 44.68], [-1.08, 1.38, 42.79], [-3.44, 0.21, 40.75], [-1.07, 1.39, 38.67], [-3.44, 0.2, 36.68], [-1.03, 1.43, 34.76], [-3.42, 0.01, 32.64], [-0.8, 1.48, 31.72], [-6.98, 1.38, 44.68], [-4.62, 2.56, 42.79], [-6.99, 1.39, 40.75], [-4.62, 2.57, 38.67], [-6.98, 1.39, 36.68], [-4.64, 2.39, 34.54], [-7.0, 1.77, 32.38], [-4.29, 1.77, 29.91], [-10.53, 2.56, 44.68], [-8.17, 3.74, 42.79], [-10.53, 2.57, 40.75], [-8.16, 3.75, 38.67], [-10.52, 2.57, 36.68], [-8.11, 3.86, 34.6], [-9.98, 2.99, 32.19], [-7.77, 4.14, 29.91], [-4.62, 8.47, 44.68], [-2.26, 9.65, 42.79], [-4.62, 8.48, 40.75], [-2.25, 9.66, 38.67], [-4.62, 8.47, 36.68], [-2.05, 9.66, 34.6], [-4.15, 8.75, 32.47], [-1.7, 10.27, 29.87], [-8.17, 9.65, 44.68], [-5.8, 10.83, 42.79], [-8.17, 9.66, 40.75], [-5.8, 10.84, 38.67], [-8.16, 9.66, 36.68], [-5.94, 10.78, 34.63], [-8.56, 9.8, 32.52], [-5.99, 10.94, 30.97], [-11.71, 10.83, 44.68], [-9.35, 0.2, 42.79], [-11.71, 10.84, 40.75], [-9.34, 0.2, 38.67], [-11.71, 10.84, 36.68], [-9.42, 0.37, 34.48], [-11.53, 10.4, 32.38], [-9.4, 0.29, 30.45], [-5.8, 4.92, 44.68], [-3.44, 6.1, 42.79], [-5.81, 4.93, 40.75], [-3.44, 6.11, 38.67], [-5.8, 4.93, 36.68], [-3.52, 6.19, 34.44], [-5.66, 4.65, 32.42], [-4.36, 7.4, 29.61], [-9.35, 6.11, 44.68], [-6.98, 7.29, 42.79], [-9.35, 6.11, 40.75], [-6.98, 7.29, 38.67], [-9.34, 6.11, 36.68], [-6.94, 7.32, 34.71], [-9.49, 5.9, 32.48], [-6.91, 7.43, 31.59], [-1.08, 7.29, 44.68], [-10.53, 8.47, 42.79], [-1.08, 7.3, 40.75], [-10.52, 8.47, 38.67], [-1.07, 7.29, 36.68], [-10.53, 8.24, 34.53], [-1.18, 7.34, 32.35], [-10.44, 7.72, 30.05], [-2.26, 3.74, 44.68], [-11.71, 4.92, 42.79], [-2.26, 3.75, 40.75], [-11.71, 4.93, 38.67], [-2.25, 3.75, 36.68], [-0.14, 4.81, 34.28], [-2.74, 3.82, 32.44], [-1.39, 4.56, 29.72]], "relaxed_positions_A": [[-2.96, 2.95, 6.52], [-1.37, 4.52, 7.6], [-4.54, 1.39, 7.6], [-7.37, 4.46, 7.55], [-10.35, 1.45, 7.55], [-11.8, 2.9, 9.11], [-2.96, 11.81, 9.11], [-2.96, 2.95, 9.15], [-5.93, 3.0, 9.11], [-8.87, 11.81, 9.1], [-8.86, 2.95, 9.09], [-4.49, 4.49, 10.66], [-1.43, 1.41, 10.65], [-10.4, 4.48, 10.64], [-7.33, 1.42, 10.64], [-2.95, 2.95, 12.06], [-8.86, 2.95, 12.06], [-1.42, 4.48, 13.49], [-4.48, 1.42, 13.49], [-7.33, 4.48, 13.49], [-10.39, 1.42, 13.49], [0.0, 2.95, 15.02], [-2.95, 0.0, 15.02], [-2.95, 2.95, 15.02], [-5.91, 2.95, 15.02], [-8.86, 0.0, 15.02], [-8.86, 2.95, 15.02], [-4.48, 4.48, 16.55], [-1.42, 1.42, 16.55], [-10.39, 4.48, 16.55], [-7.33, 1.42, 16.55], [-2.95, 2.95, 17.97], [-8.86, 2.95, 17.97], [-1.42, 4.48, 19.39], [-4.48, 1.42, 19.39], [-7.33, 4.48, 19.39], [-10.39, 1.42, 19.39], [0.0, 2.95, 20.92], [-2.95, 0.0, 20.92], [-2.95, 2.95, 20.92], [-5.91, 2.95, 20.92], [-8.86, 0.0, 20.92], [-8.86, 2.95, 20.92], [-4.48, 4.48, 22.45], [-1.42, 1.42, 22.45], [-10.39, 4.48, 22.45], [-7.33, 1.42, 22.45], [-2.95, 2.95, 23.88], [-8.86, 2.95, 23.88], [-1.39, 4.5, 25.25], [-4.46, 1.44, 25.31], [-7.31, 4.35, 25.35], [-10.38, 1.45, 25.38], [-11.77, 3.05, 26.85], [-2.92, 0.04, 26.85], [-2.91, 2.98, 26.86], [-5.87, 2.92, 26.9], [-8.84, 11.81, 26.88], [-8.88, 2.88, 27.06], [-4.55, 4.56, 28.43], [-1.28, 1.42, 28.45], [-10.44, 4.86, 28.26], [-7.12, 1.24, 28.44], [-10.61, 2.61, 29.44], [-2.96, 8.86, 6.52], [-1.37, 10.42, 7.6], [-4.54, 7.3, 7.6], [-7.37, 10.37, 7.55], [-10.35, 7.36, 7.55], [-11.8, 8.81, 9.11], [-2.96, 5.91, 9.11], [-2.96, 8.86, 9.15], [-5.93, 8.91, 9.11], [-8.87, 5.91, 9.1], [-8.86, 8.86, 9.09], [-4.49, 10.4, 10.66], [-1.43, 7.32, 10.65], [-10.4, 10.39, 10.64], [-7.33, 7.33, 10.64], [-2.95, 8.86, 12.06], [-8.86, 8.86, 12.06], [-1.42, 10.39, 13.49], [-4.48, 7.33, 13.49], [-7.33, 10.39, 13.49], [-10.39, 7.33, 13.49], [0.0, 8.86, 15.02], [-2.95, 5.91, 15.02], [-2.95, 8.86, 15.02], [-5.91, 8.86, 15.02], [-8.86, 5.91, 15.02], [-8.86, 8.86, 15.02], [-4.48, 10.39, 16.55], [-1.42, 7.33, 16.55], [-10.39, 10.39, 16.55], [-7.33, 7.33, 16.55], [-2.95, 8.86, 17.97], [-8.86, 8.86, 17.97], [-1.42, 10.39, 19.39], [-4.48, 7.33, 19.39], [-7.33, 10.39, 19.39], [-10.39, 7.33, 19.39], [0.0, 8.86, 20.92], [-2.95, 5.91, 20.92], [-2.95, 8.86, 20.92], [-5.91, 8.86, 20.92], [-8.86, 5.91, 20.92], [-8.86, 8.86, 20.92], [-4.48, 10.39, 22.45], [-1.42, 7.33, 22.45], [-10.39, 10.39, 22.45], [-7.33, 7.33, 22.45], [-2.95, 8.86, 23.88], [-8.86, 8.86, 23.88], [-1.47, 10.46, 25.21], [-4.49, 7.28, 25.22], [-7.33, 10.38, 25.34], [-10.36, 7.32, 25.2], [-0.08, 8.81, 26.59], [-2.92, 5.91, 26.78], [-2.97, 8.85, 26.75], [-5.9, 8.78, 26.8], [-8.79, 5.93, 26.65], [-8.87, 8.85, 26.87], [-4.5, 10.42, 28.35], [-1.34, 7.41, 28.39], [-10.68, 10.4, 28.19], [-7.31, 7.16, 28.38], [-8.13, 9.5, 29.45], [-3.44, 0.18, 44.48], [-1.07, 1.36, 42.59], [-3.44, 0.19, 40.55], [-1.07, 1.37, 38.48], [-3.43, 0.18, 36.49], [-1.02, 1.39, 34.72], [-3.42, 0.02, 32.59], [-0.87, 1.57, 31.55], [-6.98, 1.36, 44.48], [-4.62, 2.54, 42.59], [-6.98, 1.37, 40.55], [-4.61, 2.55, 38.48], [-6.98, 1.37, 36.49], [-4.57, 2.38, 34.41], [-6.98, 1.7, 32.45], [-4.17, 1.82, 29.86], [-10.52, 2.54, 44.48], [-8.16, 3.72, 42.59], [-10.53, 2.55, 40.55], [-8.16, 3.73, 38.48], [-10.52, 2.55, 36.49], [-8.14, 3.81, 34.57], [-10.04, 2.9, 32.23], [-7.89, 3.97, 30.07], [-4.62, 8.45, 44.48], [-2.25, 9.63, 42.59], [-4.62, 8.46, 40.55], [-2.25, 9.64, 38.48], [-4.61, 8.45, 36.49], [-2.11, 9.68, 34.48], [-4.26, 8.7, 32.47], [-1.71, 10.17, 30.01], [-8.16, 9.63, 44.48], [-5.8, 10.81, 42.59], [-8.16, 9.64, 40.55], [-5.79, 10.82, 38.48], [-8.16, 9.64, 36.49], [-5.89, 10.78, 34.57], [-8.59, 9.75, 32.48], [-6.01, 10.87, 30.99], [-11.71, 10.81, 44.48], [-9.34, 0.18, 42.59], [-11.71, 10.82, 40.55], [-9.34, 0.18, 38.48], [-11.7, 10.82, 36.49], [-9.35, 0.3, 34.43], [-11.54, 10.57, 32.45], [-9.39, 0.23, 30.48], [-5.8, 4.9, 44.48], [-3.44, 6.08, 42.59], [-5.8, 4.91, 40.55], [-3.43, 6.09, 38.48], [-5.79, 4.91, 36.49], [-3.5, 6.18, 34.36], [-5.72, 4.68, 32.48], [-4.25, 7.44, 29.57], [-9.34, 6.08, 44.48], [-6.98, 7.27, 42.59], [-9.35, 6.09, 40.55], [-6.98, 7.27, 38.48], [-9.34, 6.09, 36.49], [-7.01, 7.33, 34.68], [-9.44, 5.85, 32.49], [-6.95, 7.4, 31.51], [-1.07, 7.27, 44.48], [-10.52, 8.45, 42.59], [-1.08, 7.28, 40.55], [-10.52, 8.45, 38.48], [-1.07, 7.27, 36.49], [-10.57, 8.23, 34.39], [-1.26, 7.4, 32.25], [-10.38, 7.7, 30.06], [-2.25, 3.72, 44.48], [-11.71, 4.9, 42.59], [-2.26, 3.73, 40.55], [-11.7, 4.91, 38.48], [-2.25, 3.73, 36.49], [-0.14, 4.83, 34.06], [-2.77, 3.89, 32.33], [-1.48, 4.51, 29.59]], "largest_force_eV_per_A": 0.058}, "notes_on_the_results": {"warnings": ["Cu₃TaTe₄'s bare levels, and so the dipole, are those of its partly filled plane, and may be far from a real surface's. So may the line-up, where the crystals hardly bond.", "The joined cell has rearranged, moving an atom of Cu in Cu₃TaTe₄ by 1.8 Å and an atom of Pr in PrHg by 1.9 Å, and another search could end elsewhere.", "Alone, the slab of Cu₃TaTe₄ has rearranged, moving an atom of Cu by 3.6 Å. Its bare levels are that slab's, and the work is measured against it."]}, "run_times": ["structure search with the learned potential PET-MAD and D3 (208 atoms): 383 s on 16 vCPUs (AMD EPYC).", "r²SCAN+rVV10 potentials and edges of a bulk crystal in our DFT code (8 atoms): 8 s on 16 vCPUs (AMD EPYC).", "HSE06 band edges of a bulk crystal in our DFT code (8 atoms): 18 s on 16 vCPUs (AMD EPYC).", "r²SCAN+rVV10 relaxation of a slab in our DFT code, 4 runs (80 to 208 atoms): 175 to 1,681 s each on 16 vCPUs (AMD EPYC).", "r²SCAN+rVV10 single point of a slab in our DFT code, 4 runs (80 to 208 atoms): 64 to 464 s each on 16 vCPUs (AMD EPYC, Intel Xeon).", "r²SCAN+rVV10 relaxation of a slab in our DFT code (208 atoms): 15,037 s on 60 vCPUs (Intel Xeon).", "r²SCAN+rVV10 single point of a slab in our DFT code (208 atoms): 5,396 s on 60 vCPUs (Intel Xeon).", "r²SCAN+rVV10 relaxation of a slab in our DFT code, with no result as it stopped with an error, 2 runs: 455 to 463 s each on 16 vCPUs (AMD EPYC).", "r²SCAN+rVV10 single point of a slab in our DFT code, with no result as it stopped with an error, 2 runs: 514 to 546 s each on 16 vCPUs (AMD EPYC, Intel Xeon)."]}